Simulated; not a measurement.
{"material": "Pm-3m Rb₃AuO(110) on R-3m KNdTe₂(10-14)", "family": "junctions of semiconductors and insulators", "design": {"substrate": "KNdTe2", "film": "Rb3AuO", "fit": 1}, "method": "One abrupt interface between two stoichiometric slabs in vacuum, at 0 K, with the film strained to the substrate. Indices are on the axes of each space group's standard setting. Each crystal was relaxed beforehand in r²SCAN+rVV10 in VASP. The learned potential PET-MAD ranked its faces and endings, and with D3 chose the arrangement, and but for magnetic metals and some other magnets set the film's thinning and inner displacements and each slab's far face, which DFT holds as they are. r²SCAN+rVV10 in our DFT code (PAW, 480 eV, dipole correction) relaxed up to 6 Å on each side of the interface, and the same atoms of each slab alone, for up to three pairs of endings. The values are those of the pair with the highest work of separation less the cost of its two cuts, which is the potential's less what the bare slabs gain in DFT. Band edges are those of the unstrained bulk crystals in HSE06, plus any spin–orbit shift from r²SCAN in VASP, lined up by the atoms' potentials in each slab's middle, and followed to the interface along any field there.", "check_against_measurements": {"summary": "The valence offsets were compared with published measurements on 103 pairs, whatever face was measured, and the conduction offsets on 40, many of them derived from measured gaps. They were 0.91 and 0.93 eV off (root mean square). Half of the valence offsets were within 0.38 eV, but 19 missed by over 1 eV, and the worst by 3.9 eV. Sorted afterwards, those with a face that is said to be made neutral by a partly filled plane, or with a warning of a field, did no better than predicting no change, and those with a gap of over 6 eV were about 1.2 eV off. The work and the dipole are unchecked. About a fifth of the library was added after this comparison: most of its magnets, ordered alloys and semimetals, every crystal of over 24 atoms, and those with Pr, Nd or a noble gas.", "properties": {"valence offset": {"bar": "missed, with a mean error in a change of 0.92 eV, against a bar of 0.35 and 1.76 for predicting no change", "least_change_taken_as_resolved": "0.95 eV"}, "conduction offset": {"bar": "missed, with a mean error in a change of 0.70 eV, against a bar of 0.35 and 1.42 for predicting no change", "least_change_taken_as_resolved": "0.95 eV"}}}, "warnings": ["The 4f electrons of Nd are held in the core, as for a trivalent atom, by pslibrary's PAW files with an added f projector that was set by agreement with VASP.", "In real KNdTe₂, 4f levels can lie inside this gap, which may then be narrower, and neither code has them.", "Nothing tests how far the two crystals would react in time, or whether this interface could be grown. Other faces, endings or oxygen contents can give very different values."], "caution": "Some of these results are doubtful; see the notes after them.", "substrate": {"formula": "KNdTe2", "space_group": "R-3m", "lattice_lengths_A": [4.596, 4.596, 24.346], "face": "(10-14)", "cells_in_the_ending": 1, "outer_planes_before_relaxing": "KNdTe₂, KNdTe₂ at 3.5 Å", "on_the_relaxed_bare_face": "each element's outermost atom lies at a depth of 0.0 Å for Te, 0.1 Å for K and 0.5 Å for Nd", "hse06_gap_eV": 1.59, "r2scan_rvv10_gap_without_spin_orbit_coupling_eV": 1.52, "spin_orbit_coupling_included": true, "bare_ionisation_energy_eV": 4.68, "bare_electron_affinity_eV": 3.09}, "film": {"formula": "Rb3AuO", "space_group": "Pm-3m", "lattice_lengths_A": [5.462, 5.462, 5.462], "face": "(110)", "cells_in_the_ending": 1, "outer_planes_before_relaxing": "Rb, RbAuO at 1.9 Å (the cut goes through a plane of Rb₂, and leaves it partly filled, with Rb)", "on_the_relaxed_bare_face": "each element's outermost atom lies at a depth of 0.0 Å for Rb, 1.5 Å for O and 1.7 Å for Au", "note": "The lattice lengths are the unstrained crystal's, and the bare levels the strained film's.", "hse06_gap_eV": 0.97, "r2scan_rvv10_gap_without_spin_orbit_coupling_eV": 0.21, "spin_orbit_coupling_included": true, "bare_ionisation_energy_eV": 2.05, "bare_electron_affinity_eV": 1.08}, "fit": "3 cells of Rb₃AuO(110) on 3 of KNdTe₂(10-14), with [1-11] along [20-2-1], in 133.7 Å² and 174 atoms; the film is strained by +3.0% and +2.5% in the plane and −1.9% along its normal", "values": {"valence_offset_eV": 0.42, "conduction_offset_eV": -0.19, "work_of_separation_J_per_m2": 0.53, "shortest_distance_across_A": 2.05, "interface_dipole_eV": -2.2, "alignment": "straddling (type I), with the lower conduction edge in Rb₃AuO and the higher valence edge in Rb₃AuO"}, "standard_errors": {}, "definitions": {"valence_offset_eV": "The film's valence edge less the substrate's.", "conduction_offset_eV": "The film's conduction edge less the substrate's.", "work_of_separation_J_per_m2": "The energy to part the interface into two relaxed slabs, with the film still strained.", "shortest_distance_across_A": "The shortest distance between an atom of the substrate and one of the film.", "interface_dipole_eV": "How far joining raises the film's levels against the substrate's, from where a common vacuum level puts them."}, "search": ["the learned potential PET-MAD, with D3's dispersion, relaxed 32 placings, and has a work of separation of 0.56 J/m² for this one", "KNdTe₂ ends, before relaxing and in one cell of its face, in KNdTe₂, KNdTe₂ at 3.5 Å", "Rb₃AuO ends, before relaxing and in one cell of its face, in Rb, RbAuO at 1.9 Å (the cut goes through a plane of Rb₂, and leaves it partly filled, with Rb)", "the potential has no spin, and was given La in place of Nd"], "other_endings": [], "bonding": "shortest distance across 2.05 Å (O–Nd, the film's atom first); contacts within 1.17 times their covalent radii and 0.7 Å of both atoms' shortest: O–Nd 0.7 per nm² at 2.05 Å, Rb–Te 4.5 per nm² at 3.38–3.94 Å, Rb–K 2.2 per nm² at 3.78–4.63 Å", "structure": {"cell_A": [[0.0, 9.696, 0.0], [-13.787, 0.0, 0.0], [0.0, 0.0, 60.48]], "symbols": "Te K Nd Te Te K Nd Te Te K Nd Te Te K Nd Te Te K Nd Te Te K Nd Te Te K Nd Te Te K Nd Te Te K Nd Te Te K Nd Te Te K Nd Te Te K Nd Te Te K Nd Te Te K Nd Te Te K Nd Te Te K Nd Te Te K Nd Te Te K Nd Te Te K Nd Te Te K Nd Te Te K Nd Te Rb Rb Au O Rb Rb Rb Au O Rb Rb Rb Au O Rb Rb Rb Au O Rb Rb Rb Au O Rb Rb Rb Au O Rb Rb Rb Au O Rb Rb Rb Au O Rb Rb Rb Au O Rb Rb Rb Au O Rb Rb Rb Au O Rb Rb Rb Au O Rb Rb Rb Au O Rb Rb Rb Au O Rb Rb Rb Au O Rb Rb Rb Au O Rb Rb Rb Au O Rb Rb Rb Au O Rb", "substrate_atoms": 84, "positions_from_the_learned_potential_A": [[-6.89, 8.79, 7.57], [-4.59, 6.15, 7.74], [-4.59, 1.19, 7.98], [-6.89, 3.46, 7.9], [-4.6, 1.32, 11.11], [-6.89, 8.4, 11.12], [-6.89, 3.59, 11.13], [-9.2, 5.81, 11.26], [-6.89, 3.62, 14.39], [-4.6, 0.98, 14.53], [-4.6, 5.83, 14.53], [-6.89, 8.04, 14.67], [-4.6, 5.8, 17.72], [-6.89, 3.16, 17.86], [-6.89, 8.01, 17.86], [-9.19, 0.52, 18.0], [-6.89, 7.98, 21.05], [-4.6, 5.34, 21.19], [-4.6, 0.49, 21.19], [-6.89, 2.7, 21.33], [-4.6, 0.52, 24.45], [-6.83, 7.58, 24.64], [-6.85, 2.78, 24.63], [-9.2, 5.02, 24.65], [-7.05, 2.77, 27.99], [-9.33, 0.13, 27.73], [-9.18, 5.13, 27.74], [-7.0, 7.34, 28.22], [-2.29, 8.79, 7.57], [-13.78, 6.15, 7.74], [-13.78, 1.19, 7.98], [-2.3, 3.46, 7.9], [-0.0, 1.32, 11.11], [-2.3, 8.4, 11.12], [-2.3, 3.59, 11.13], [-4.6, 5.81, 11.26], [-2.3, 3.62, 14.39], [-0.0, 0.98, 14.53], [-0.0, 5.83, 14.53], [-2.3, 8.04, 14.67], [-0.0, 5.8, 17.72], [-2.3, 3.16, 17.86], [-2.3, 8.01, 17.86], [-4.6, 0.52, 18.0], [-2.3, 7.98, 21.05], [-0.0, 5.34, 21.19], [-0.0, 0.49, 21.19], [-2.3, 2.7, 21.33], [-0.01, 0.52, 24.45], [-2.35, 7.58, 24.51], [-2.35, 2.77, 24.61], [-4.6, 4.95, 24.73], [-2.17, 2.82, 27.94], [-4.59, 0.2, 27.87], [-4.61, 5.04, 28.51], [-2.25, 7.33, 27.91], [-11.48, 8.79, 7.57], [-9.19, 6.15, 7.74], [-9.19, 1.19, 7.98], [-11.49, 3.46, 7.9], [-9.19, 1.32, 11.11], [-11.49, 8.4, 11.12], [-11.49, 3.59, 11.13], [-0.0, 5.81, 11.26], [-11.49, 3.62, 14.39], [-9.19, 0.98, 14.53], [-9.19, 5.83, 14.53], [-11.49, 8.04, 14.67], [-9.19, 5.8, 17.72], [-11.49, 3.16, 17.86], [-11.49, 8.01, 17.86], [-13.79, 0.52, 18.0], [-11.49, 7.98, 21.05], [-9.19, 5.34, 21.19], [-9.19, 0.49, 21.19], [-11.49, 2.7, 21.33], [-9.18, 0.52, 24.42], [-11.5, 7.64, 24.59], [-11.49, 2.71, 24.53], [-13.78, 5.01, 24.58], [-11.51, 2.86, 27.76], [-13.74, 0.17, 27.94], [-0.03, 5.17, 27.65], [-11.51, 7.17, 28.43], [-0.83, 9.54, 52.91], [-13.77, 5.87, 51.43], [-11.44, 9.17, 51.25], [-2.01, 7.89, 51.43], [-12.56, 2.74, 49.88], [-1.06, 9.21, 49.28], [-11.23, 9.44, 47.68], [-13.53, 6.2, 47.68], [-13.53, 1.36, 47.68], [-0.89, 9.44, 45.78], [-12.38, 2.97, 45.78], [-13.53, 6.2, 43.89], [-11.23, 9.44, 43.89], [-2.04, 7.82, 43.89], [-12.38, 2.97, 41.99], [-0.89, 9.44, 41.99], [-11.23, 9.44, 40.1], [-13.53, 6.2, 40.1], [-13.53, 1.36, 40.1], [-0.89, 9.44, 38.21], [-12.38, 2.97, 38.21], [-13.53, 6.2, 36.31], [-11.23, 9.44, 36.31], [-2.04, 7.82, 36.31], [-12.48, 2.76, 34.62], [-0.8, 9.42, 34.26], [-11.48, 8.87, 31.88], [-13.74, 5.88, 32.87], [-13.37, 1.37, 32.4], [-11.9, 3.22, 31.24], [-5.43, 3.08, 52.91], [-4.58, 9.1, 51.43], [-2.25, 2.7, 51.25], [-6.6, 1.42, 51.43], [-3.37, 5.97, 49.88], [-5.65, 2.75, 49.28], [-2.04, 2.97, 47.68], [-4.34, 9.44, 47.68], [-4.34, 4.59, 47.68], [-5.49, 2.97, 45.78], [-3.19, 6.2, 45.78], [-4.34, 9.44, 43.89], [-2.04, 2.97, 43.89], [-6.64, 1.36, 43.89], [-3.19, 6.2, 41.99], [-5.49, 2.97, 41.99], [-2.04, 2.97, 40.1], [-4.34, 9.44, 40.1], [-4.34, 4.59, 40.1], [-5.49, 2.97, 38.21], [-3.19, 6.2, 38.21], [-4.34, 9.44, 36.31], [-2.04, 2.97, 36.31], [-6.64, 1.36, 36.31], [-3.19, 6.2, 34.68], [-5.67, 2.79, 34.38], [-1.89, 2.44, 31.68], [-4.4, 9.55, 32.86], [-4.47, 5.22, 30.51], [-2.7, 7.1, 31.25], [-10.02, 6.31, 52.91], [-9.18, 2.64, 51.43], [-6.85, 5.94, 51.25], [-11.2, 4.65, 51.43], [-7.96, 9.2, 49.88], [-10.25, 5.98, 49.28], [-6.64, 6.2, 47.68], [-8.94, 2.97, 47.68], [-8.94, 7.82, 47.68], [-10.08, 6.2, 45.78], [-7.79, 9.44, 45.78], [-8.94, 2.97, 43.89], [-6.64, 6.2, 43.89], [-11.23, 4.59, 43.89], [-7.79, 9.44, 41.99], [-10.08, 6.2, 41.99], [-6.64, 6.2, 40.1], [-8.94, 2.97, 40.1], [-8.94, 7.82, 40.1], [-10.08, 6.2, 38.21], [-7.79, 9.44, 38.21], [-8.94, 2.97, 36.31], [-6.64, 6.2, 36.31], [-11.23, 4.59, 36.31], [-8.03, 9.27, 34.63], [-10.12, 6.14, 34.21], [-7.14, 6.06, 31.68], [-8.83, 2.97, 32.82], [-8.89, 8.02, 32.47], [-7.53, 0.08, 31.05]], "relaxed_positions_A": [[-6.89, 8.79, 7.57], [-4.59, 6.15, 7.74], [-4.59, 1.19, 7.98], [-6.89, 3.46, 7.9], [-4.6, 1.32, 11.11], [-6.89, 8.4, 11.12], [-6.89, 3.59, 11.13], [-9.2, 5.81, 11.26], [-6.89, 3.62, 14.39], [-4.6, 0.98, 14.53], [-4.6, 5.83, 14.53], [-6.89, 8.04, 14.67], [-4.6, 5.8, 17.72], [-6.89, 3.16, 17.86], [-6.89, 8.01, 17.86], [-9.19, 0.52, 18.0], [-6.89, 7.98, 21.05], [-4.6, 5.34, 21.19], [-4.6, 0.49, 21.19], [-6.89, 2.7, 21.33], [-4.6, 0.51, 24.41], [-6.83, 7.54, 24.6], [-6.83, 2.74, 24.58], [-9.21, 4.94, 24.56], [-7.03, 2.74, 27.87], [-9.32, 0.06, 27.69], [-9.18, 5.04, 27.59], [-7.01, 7.21, 28.13], [-2.29, 8.79, 7.57], [-13.78, 6.15, 7.74], [-13.78, 1.19, 7.98], [-2.3, 3.46, 7.9], [-0.0, 1.32, 11.11], [-2.3, 8.4, 11.12], [-2.3, 3.59, 11.13], [-4.6, 5.81, 11.26], [-2.3, 3.62, 14.39], [0.0, 0.98, 14.53], [0.0, 5.83, 14.53], [-2.3, 8.04, 14.67], [0.0, 5.8, 17.72], [-2.3, 3.16, 17.86], [-2.3, 8.01, 17.86], [-4.6, 0.52, 18.0], [-2.3, 7.98, 21.05], [0.0, 5.34, 21.19], [0.0, 0.49, 21.19], [-2.3, 2.7, 21.33], [-0.02, 0.51, 24.4], [-2.35, 7.55, 24.47], [-2.37, 2.73, 24.56], [-4.6, 4.89, 24.68], [-2.2, 2.79, 27.85], [-4.58, 0.13, 27.84], [-4.62, 4.98, 28.43], [-2.25, 7.2, 27.85], [-11.48, 8.79, 7.57], [-9.19, 6.15, 7.74], [-9.19, 1.19, 7.98], [-11.49, 3.46, 7.9], [-9.19, 1.32, 11.11], [-11.49, 8.4, 11.12], [-11.49, 3.59, 11.13], [-0.0, 5.81, 11.26], [-11.49, 3.62, 14.39], [-9.19, 0.98, 14.53], [-9.19, 5.83, 14.53], [-11.49, 8.04, 14.67], [-9.19, 5.8, 17.72], [-11.49, 3.16, 17.86], [-11.49, 8.01, 17.86], [-13.79, 0.52, 18.0], [-11.49, 7.98, 21.05], [-9.19, 5.34, 21.19], [-9.19, 0.49, 21.19], [-11.49, 2.7, 21.33], [-9.17, 0.5, 24.36], [-11.51, 7.6, 24.59], [-11.5, 2.65, 24.49], [-13.77, 4.92, 24.52], [-11.5, 2.81, 27.68], [-13.76, 0.1, 27.93], [-0.04, 5.07, 27.53], [-11.51, 7.03, 28.34], [-0.8, 9.56, 52.83], [-13.74, 5.89, 51.35], [-11.41, 9.18, 51.17], [-1.97, 7.9, 51.35], [-12.52, 2.75, 49.8], [-1.02, 9.23, 49.2], [-11.2, 9.45, 47.6], [-13.5, 6.22, 47.6], [-13.5, 1.37, 47.6], [-0.86, 9.45, 45.7], [-12.35, 2.99, 45.7], [-13.5, 6.22, 43.81], [-11.2, 9.45, 43.81], [-2.01, 7.83, 43.81], [-12.35, 2.99, 41.91], [-0.86, 9.45, 41.91], [-11.2, 9.45, 40.02], [-13.5, 6.22, 40.02], [-13.5, 1.37, 40.02], [-0.86, 9.45, 38.13], [-12.35, 2.99, 38.13], [-13.5, 6.22, 36.23], [-11.2, 9.45, 36.23], [-2.01, 7.83, 36.23], [-12.45, 2.74, 34.56], [-0.77, 9.39, 34.15], [-11.44, 8.86, 31.82], [-13.77, 5.81, 32.83], [-13.33, 1.37, 32.33], [-11.9, 3.22, 31.16], [-5.39, 3.09, 52.83], [-4.55, 9.12, 51.35], [-2.22, 2.72, 51.17], [-6.57, 1.44, 51.35], [-3.33, 5.99, 49.8], [-5.62, 2.76, 49.2], [-2.01, 2.99, 47.6], [-4.31, 9.45, 47.6], [-4.31, 4.6, 47.6], [-5.45, 2.99, 45.7], [-3.16, 6.22, 45.7], [-4.31, 9.45, 43.81], [-2.01, 2.99, 43.81], [-6.6, 1.37, 43.81], [-3.16, 6.22, 41.91], [-5.45, 2.99, 41.91], [-2.01, 2.99, 40.02], [-4.31, 9.45, 40.02], [-4.31, 4.6, 40.02], [-5.45, 2.99, 38.13], [-3.16, 6.22, 38.13], [-4.31, 9.45, 36.23], [-2.01, 2.99, 36.23], [-6.6, 1.37, 36.23], [-3.16, 6.21, 34.61], [-5.66, 2.76, 34.26], [-1.86, 2.42, 31.59], [-4.33, 9.54, 32.79], [-4.5, 5.17, 30.47], [-2.74, 7.01, 31.19], [-9.99, 6.32, 52.83], [-9.14, 2.65, 51.35], [-6.81, 5.95, 51.17], [-11.16, 4.67, 51.35], [-7.93, 9.22, 49.8], [-10.21, 5.99, 49.2], [-6.6, 6.22, 47.6], [-8.9, 2.99, 47.6], [-8.9, 7.83, 47.6], [-10.05, 6.22, 45.7], [-7.75, 9.45, 45.7], [-8.9, 2.99, 43.81], [-6.6, 6.22, 43.81], [-11.2, 4.6, 43.81], [-7.75, 9.45, 41.91], [-10.05, 6.22, 41.91], [-6.6, 6.22, 40.02], [-8.9, 2.99, 40.02], [-8.9, 7.83, 40.02], [-10.05, 6.22, 38.13], [-7.75, 9.45, 38.13], [-8.9, 2.99, 36.23], [-6.6, 6.22, 36.23], [-11.2, 4.6, 36.23], [-8.03, 9.25, 34.59], [-10.13, 6.07, 34.07], [-7.17, 5.99, 31.6], [-8.85, 2.89, 32.78], [-8.86, 7.99, 32.44], [-7.52, 0.01, 31.01]], "largest_force_eV_per_A": 0.029}, "notes_on_the_results": {"warnings": ["Rb₃AuO's bare levels, and so the dipole, are those of its partly filled plane, and may be far from a real surface's. So may the line-up, where the crystals hardly bond.", "The joined cell has rearranged, moving an atom of O in Rb₃AuO by 2.1 Å, and another search could end elsewhere.", "The crystals have begun to react or mix, and the values include that. These atoms have lost at least half of their shortest bonds to their own crystal, and are bonded to the other: 1 Rb of Rb₃AuO (from O to Te) and 1 O of Rb₃AuO (from Rb to Nd)."]}, "run_times": ["structure search with the learned potential PET-MAD and D3 (174 atoms): 289 s on 16 vCPUs (AMD EPYC).", "r²SCAN+rVV10 potentials and edges of a bulk crystal in our DFT code, 2 runs (4 to 5 atoms): 5 to 10 s each on 16 vCPUs (AMD EPYC, Intel Xeon).", "HSE06 band edges of a bulk crystal in our DFT code (4 atoms): 37 s on 16 vCPUs (AMD EPYC).", "HSE06 band edges of a bulk crystal in our DFT code (5 atoms): 9 s on 16 vCPUs (AMD EPYC).", "r²SCAN+rVV10 relaxation of a slab in our DFT code, 3 runs (84 to 174 atoms): 71 to 1,211 s each on 16 vCPUs (AMD EPYC, Intel Xeon).", "r²SCAN+rVV10 single point of a slab in our DFT code, 3 runs (84 to 174 atoms): 47 to 286 s each on 16 vCPUs (AMD EPYC)."]}